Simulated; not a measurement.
{"material": "Fm-3m Ir(110) on Cc Ga₂Se₃(010)", "family": "metals on semiconductors and insulators", "design": {"substrate": "Ga2Se3", "film": "Ir", "fit": 1}, "method": "One abrupt interface between two stoichiometric slabs in vacuum, at 0 K, with the film strained to the substrate. Indices are on the axes of each space group's standard setting. Each crystal was relaxed beforehand in r²SCAN+rVV10 in VASP. The learned potential PET-MAD ranked its faces and endings, and with D3 chose the arrangement, and but for magnetic metals and some other magnets set the film's thinning and inner displacements and each slab's far face, which DFT holds as they are. r²SCAN+rVV10 in our DFT code (PAW, 480 eV, dipole correction) relaxed up to 6 Å on each side of the interface, and the same atoms of each slab alone, for up to three pairs of endings. The values are those of the pair with the highest work of separation less the cost of its two cuts, which is the potential's less what the bare slabs gain in DFT. Band edges are those of the unstrained bulk crystals in HSE06, plus any spin–orbit shift from r²SCAN in VASP, lined up by the atoms' potentials in each slab's middle, and followed to the interface along any field there.", "check_against_measurements": {"summary": "The barriers were compared with published measurements on 249 pairs, whatever face was measured and with a pair's two barriers related by its measured gap, and were 0.45 eV off for electrons and 0.53 for holes (root mean square), with the largest misses on wide gaps. Their differences between two substrates under one metal beat predicting none, though for electrons only narrowly without the gaps of over 5 eV, but those between two metals on one substrate didn't: they were 0.44 eV off against 0.38, though 70% of those measured at 0.2 eV or more had the right sign. The works were compared with those of 62 pairs, mostly from liquid drops on ceramics or glass and then raised by 28% (the median by which the solid metals' calculated surface energies exceed their liquids' measured surface tensions), and were 0.76 J/m² too high on average, most of all on nitrides, SiC and diamond, and their differences were worse than predicting none (1.04 against 0.54 J/m²). The dipole is unchecked. Where two metals' barriers were calculated to differ by 0.65 eV or more, the measured difference was typically a third of that, so a ranking of metals is the calculation's, and may not hold in real contacts. The 25 electron barriers that were calculated at 0.6 eV or less, with 1.5 eV or more for holes, were 0.5 eV too low on average. About a fifth of the library was added after this comparison: most of its magnets, ordered alloys and semimetals, every crystal of over 24 atoms, and those with Pr, Nd or a noble gas. Eleven electron barriers with those metals, seven of them Cr's, were then 0.77 eV off, or 0.43 without Cr on BN, which was 2.2 eV too low. Three more were stopped unfinished.", "properties": {"electron barrier": {"bar": "missed, with an error in a change of substrate of 0.63 eV, against a bar of 0.40 and 1.31 for predicting no change", "least_change_taken_as_resolved": "0.65 eV"}, "hole barrier": {"bar": "missed, with an error in a change of substrate of 0.80 eV, against a bar of 0.40 and 1.71 for predicting no change", "least_change_taken_as_resolved": "0.8 eV"}}, "failed": {"a barrier's change between two metals on one substrate": "an error of 0.44 eV, against a bar of 0.40 and 0.38 for predicting no change", "work of separation": "an error in a change of 1.04 J/m², against a bar of 0.45 and 0.54 for predicting no change"}}, "warnings": ["Nothing tests whether the two crystals would react, or whether this interface could be grown. Other faces, endings or oxygen contents can give very different values."], "caution": "Some of these results are doubtful; see the notes after them.", "substrate": {"formula": "Ga2Se3", "space_group": "Cc", "lattice_lengths_A": [6.68, 11.665, 6.658], "face": "(010)", "cells_in_the_ending": 1, "outer_planes_before_relaxing": "GaSe₂, Ga₂Se₂ at 2.0 Å", "hse06_gap_eV": 2.06, "r2scan_rvv10_gap_without_spin_orbit_coupling_eV": 1.6, "spin_orbit_coupling_included": true, "bare_ionisation_energy_eV": 5.81, "bare_electron_affinity_eV": 3.75}, "film": {"formula": "Ir", "space_group": "Fm-3m", "lattice_lengths_A": [3.833, 3.833, 3.833], "face": "(110)", "cells_in_the_ending": 1, "outer_planes_before_relaxing": "Ir, Ir at 1.4 Å, Ir at 2.7 Å", "note": "The lattice lengths are the unstrained crystal's, and the bare levels the strained film's.", "bare_work_function_eV": 5.04}, "fit": "4 cells of Ir(110) on 1 of Ga₂Se₃(010), with [1-11] along [001], in 42.1 Å² and 76 atoms; the film is strained by +1.4% and +0.0% in the plane and −0.3% along its normal", "values": {"electron_barrier_eV": 1.05, "hole_barrier_eV": 1.0, "work_of_separation_J_per_m2": 2.52, "shortest_distance_across_A": 2.39, "interface_dipole_eV": 0.23}, "standard_errors": {}, "definitions": {"electron_barrier_eV": "The substrate's conduction edge less the Fermi level.", "hole_barrier_eV": "The Fermi level less the substrate's valence edge.", "work_of_separation_J_per_m2": "The energy to part the interface into two relaxed slabs, with the film still strained.", "shortest_distance_across_A": "The shortest distance between an atom of the substrate and one of the film.", "interface_dipole_eV": "How far joining raises the film's levels against the substrate's, from where a common vacuum level puts them."}, "search": ["the learned potential PET-MAD, with D3's dispersion, relaxed 32 placings, and has a work of separation of 2.28 J/m² for this one", "Ga₂Se₃ ends, before relaxing and in one cell of its face, in GaSe₂, Ga₂Se₂ at 2.0 Å"], "other_endings": [], "bonding": "shortest distance across 2.39 Å (Ir–Se, the film's atom first); contacts within 1.17 times their covalent radii and 0.7 Å of both atoms' shortest: Ir–Se 9.5 per nm² at 2.39–2.45 Å, Ir–Ga 11.9 per nm² at 2.61–2.67 Å", "structure": {"cell_A": [[6.658, 0.0, 0.0], [-2.142, 6.327, 0.0], [0.0, 0.0, 48.0]], "symbols": "Se Se Ga Se Ga Ga Se Ga Se Se Se Se Ga Se Ga Ga Se Ga Se Se Se Se Ga Se Ga Ga Se Ga Se Se Se Se Ga Se Ga Ga Se Ga Se Se Ir Ir Ir Ir Ir Ir Ir Ir Ir Ir Ir Ir Ir Ir Ir Ir Ir Ir Ir Ir Ir Ir Ir Ir Ir Ir Ir Ir Ir Ir Ir Ir Ir Ir Ir Ir", "substrate_atoms": 40, "positions_from_the_learned_potential_A": [[2.2, 5.34, 6.93], [0.12, 2.29, 7.08], [6.29, 0.07, 7.54], [3.29, 2.24, 8.92], [5.6, 2.98, 9.02], [1.28, 6.08, 9.0], [-1.08, 5.41, 9.2], [2.27, 3.16, 10.94], [2.35, 5.49, 11.01], [0.04, 2.11, 11.03], [3.37, 2.11, 12.88], [-0.95, 5.5, 12.9], [5.58, 3.17, 12.94], [2.21, 5.43, 14.76], [4.55, 6.13, 14.83], [2.3, 2.97, 14.9], [-0.05, 2.26, 14.98], [3.32, 0.0, 16.8], [3.45, 2.33, 16.84], [-1.03, 5.27, 16.86], [2.29, 5.27, 18.71], [0.12, 2.33, 18.73], [6.65, 0.0, 18.77], [3.28, 2.26, 20.59], [5.62, 2.97, 20.67], [1.22, 6.13, 20.74], [-1.12, 5.43, 20.81], [2.25, 3.17, 22.63], [2.38, 5.5, 22.67], [0.04, 2.11, 22.69], [3.36, 2.15, 24.58], [-0.93, 5.52, 24.51], [-1.06, 3.19, 24.59], [2.21, 5.54, 26.67], [4.57, 6.06, 26.45], [2.25, 3.07, 26.55], [-0.06, 2.28, 26.61], [2.31, 5.7, 29.16], [3.74, 2.96, 28.5], [-0.77, 6.22, 28.52], [2.26, 3.32, 41.07], [2.28, 5.69, 39.89], [2.25, 3.32, 38.49], [2.28, 5.69, 37.12], [2.25, 3.32, 35.8], [2.28, 5.69, 34.47], [2.25, 3.31, 33.06], [2.29, 5.7, 31.81], [2.27, 3.38, 30.41], [4.46, 1.74, 41.07], [4.48, 4.11, 39.89], [4.45, 1.74, 38.49], [4.48, 4.11, 37.12], [4.45, 1.74, 35.8], [4.48, 4.1, 34.45], [4.46, 1.74, 33.06], [4.5, 4.1, 31.73], [4.43, 1.68, 30.42], [0.06, 4.9, 41.07], [2.22, 0.95, 39.89], [0.05, 4.9, 38.49], [2.22, 0.95, 37.12], [0.05, 4.9, 35.8], [2.22, 0.94, 34.45], [0.04, 4.89, 33.06], [2.21, 0.96, 31.74], [0.09, 4.92, 30.42], [-0.0, 0.15, 41.07], [0.02, 2.53, 39.89], [-0.01, 0.16, 38.49], [0.02, 2.53, 37.12], [-0.01, 0.16, 35.8], [0.02, 2.53, 34.44], [-0.0, 0.17, 33.07], [0.04, 2.54, 31.65], [-0.04, 0.16, 30.43]], "relaxed_positions_A": [[2.2, 5.34, 6.93], [0.12, 2.29, 7.08], [6.29, 0.07, 7.54], [3.29, 2.24, 8.92], [5.6, 2.98, 9.02], [1.28, 6.08, 9.0], [-1.08, 5.41, 9.2], [2.27, 3.16, 10.94], [2.35, 5.49, 11.01], [0.04, 2.11, 11.03], [3.37, 2.11, 12.88], [-0.95, 5.5, 12.9], [5.58, 3.17, 12.94], [2.21, 5.43, 14.76], [4.55, 6.13, 14.83], [2.3, 2.97, 14.9], [-0.05, 2.26, 14.98], [3.32, 0.0, 16.8], [3.45, 2.33, 16.84], [-1.03, 5.27, 16.86], [2.29, 5.27, 18.71], [0.12, 2.33, 18.73], [6.65, 0.0, 18.77], [3.28, 2.26, 20.59], [5.62, 2.97, 20.67], [1.22, 6.13, 20.74], [-1.12, 5.43, 20.81], [2.25, 3.17, 22.63], [2.38, 5.5, 22.67], [0.04, 2.11, 22.69], [3.35, 2.14, 24.57], [-0.93, 5.5, 24.51], [-1.07, 3.18, 24.59], [2.18, 5.53, 26.67], [4.53, 6.05, 26.43], [2.22, 3.04, 26.56], [-0.08, 2.26, 26.62], [2.32, 5.72, 29.17], [3.74, 2.96, 28.47], [-0.78, 6.18, 28.47], [2.27, 3.33, 41.04], [2.3, 5.7, 39.87], [2.26, 3.33, 38.46], [2.29, 5.7, 37.09], [2.26, 3.33, 35.78], [2.29, 5.7, 34.44], [2.27, 3.33, 33.05], [2.3, 5.7, 31.79], [2.3, 3.38, 30.39], [4.47, 1.74, 41.04], [4.5, 4.12, 39.87], [4.46, 1.75, 38.46], [4.49, 4.12, 37.09], [4.46, 1.75, 35.78], [4.49, 4.12, 34.43], [4.47, 1.75, 33.03], [4.51, 4.11, 31.74], [4.43, 1.69, 30.4], [0.07, 4.91, 41.04], [2.24, 0.95, 39.87], [0.06, 4.91, 38.46], [2.23, 0.95, 37.09], [0.06, 4.91, 35.78], [2.23, 0.96, 34.43], [0.06, 4.91, 33.04], [2.22, 0.97, 31.75], [0.08, 4.93, 30.4], [0.01, 0.16, 41.04], [0.04, 2.54, 39.87], [0.01, 0.16, 38.46], [0.03, 2.54, 37.09], [0.01, 0.16, 35.78], [0.04, 2.54, 34.42], [0.01, 0.17, 33.05], [0.05, 2.55, 31.65], [-0.01, 0.17, 30.41]], "largest_force_eV_per_A": 0.016}, "notes_on_the_results": {"known_limit": "The crystals have begun to react or mix, which the values include, where atoms have lost at least half of their shortest bonds to their own crystal and are bonded to the other: 1 Ga of Ga₂Se₃ (from Se to Ir) and 2 Se of Ga₂Se₃ (from Ga to Ir). Against measurements of liquid metals on crystals with a gap, this method's works of separation did worse than predicting no change. They are those of ideal, clean faces, and can be many times the measured ones, above all on diamond, SiC and nitrides. Our DFT code often warns that a k-mesh, which is shifted off Γ, lacks the crystal's symmetry. For 107 bulk crystals with that warning, the HSE06 gaps were within 0.1 eV of VASP's. Its effect on the slabs is untested.", "warnings": ["The joined cell has rearranged, moving an atom of Ga in Ga₂Se₃ by 1.5 Å, and another search could end elsewhere."]}, "run_times": ["structure search with the learned potential PET-MAD and D3 (76 atoms): 157 s on 16 vCPUs (AMD EPYC).", "r²SCAN+rVV10 potentials and edges of a bulk crystal in our DFT code (10 atoms): 39 s on 16 vCPUs (AMD EPYC).", "HSE06 band edges of a bulk crystal in our DFT code (10 atoms): 19 s on 16 vCPUs (AMD EPYC).", "r²SCAN+rVV10 relaxation of a slab in our DFT code, 3 runs (36 to 76 atoms): 52 to 609 s each on 16 vCPUs (Intel Xeon).", "r²SCAN+rVV10 single point of a slab in our DFT code, 3 runs (36 to 76 atoms): 21 to 527 s each on 16 vCPUs (AMD EPYC, Intel Xeon)."]}